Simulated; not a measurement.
{"property": "energy of slip along a plane", "host": "BeTe", "host_structure": "zinc-blende", "slip": "slip by 1/2[1 -1 0] on (1 1 0)", "series": ["The slip by 1/2[1 -1 0] on (1 1 0) in zinc-blende crystals", "Slip in zinc-blende BeTe"], "definition": "It's the generalised stacking-fault energy: the excess over the perfect crystal, for each unit of area, as the crystal above a plane slips on that below. Its highest value is the unstable fault energy, and isn't a dislocation's Peierls barrier. On the straight path the atoms and the cell relax only along the normal. Its second half mirrors its first. On the free path they also relax sideways, at right angles to the vector. No atom relaxes along the vector, and the plane keeps its smallest cell, so a lower route may exist.", "method": "r²SCAN, with plane waves and PAW, in a leaning periodic cell of 22 atoms with no vacuum, and one slip plane in its 22 Å. The learned potential PET-MAD mapped 165 shifts, up to 1.4 Å to either side of the straight path. Its lowest route gave the free path's starts. The plane waves faded out smoothly about a cutoff of 300 eV, with Gaussian smearing of 0.05 eV, and energies are taken to zero width. It was relaxed on 7×5×1 (generalised) k-points, and its energy is on 12×8×1. The DFT code's search for lower electronic states ran on each final structure, and included magnetic ones. HSE06, PBEsol and LDA repeated the highest points as single points on r²SCAN's structures, at 300, 300 and 300 eV. The structures were scaled by 0.991 for PBEsol and 0.982 for LDA, which brings the pure host to that functional's own volume. HSE06 took the coarser mesh, and its energies add r²SCAN's change from that to the finer one. There is no spin–orbit coupling, and no vibration or temperature. Neighbours are listed out to 2.99 Å, or to 1.22 times the nearest one's distance if that is more.", "known_errors": "The energy of slip hasn't been checked against measurements. Cells half as long again moved six curves' tops by 0.3% on average. A search on a wider grid, with about four times the points, found no lower unbroken path for any of 20 curves drawn at random.", "doubts": ["Some of these results are doubtful; see the notes after them."], "geometry_r2SCAN": {"vector_in_the_printed_cells_ang": [4.001, 0.0, 0.0], "its_length_ang": 4.001, "gap_between_the_atomic_planes_ang": 2.0}, "straight_path": {"highest_energy_mJ_per_m2": {"r2SCAN": 1235, "HSE06": 1291, "PBEsol": 1362, "LDA": 1454}, "agreement": "The methods agree on the sign. They span 219, or 16% of their mean size.", "its_share_of_the_vector": 0.5, "steepest_slope_r2SCAN_GPa": 11.9, "curve_r2SCAN": {"share_of_the_vector": [0.071, 0.143, 0.214, 0.286, 0.357, 0.429, 0.5], "energy_mJ_per_m2": [49.6, 203, 453, 776, 1089, 1220, 1235], "restoring_stress_GPa": [3.57, 7.11, 10.29, 11.9, 9.05, 1.19, 0.0], "expansion_along_the_normal_ang": [-0.01, -0.02, -0.04, -0.03, 0.14, 1.05, 1.25], "gap_on_the_mesh_eV": [2.41, 2.32, 2.17, 1.96, 1.78, 1.93, 1.96], "shortest_distance_across_the_plane_ang": ["Be–Te 2.46", "Te–Be 2.50", "Be–Te 2.57", "Te–Be 2.71", "Te–Be 3.00", "Te–Be 3.85", "Te–Te 4.14"]}, "at_the_highest_point_r2SCAN": {"on_the_coarser_mesh_mJ_per_m2": 1236, "nearest_inequivalent_atoms": [{"element": "Be", "height_ang": -2.0, "neighbours_ang": "1 Te at 2.307, 2 Te at 2.472", "bader_charge_e": 1.56}, {"element": "Te", "height_ang": -1.67, "neighbours_ang": "2 Be at 2.472, 1 Be at 2.497", "bader_charge_e": -1.5}, {"element": "Te", "height_ang": 1.34, "neighbours_ang": "2 Be at 2.472, 1 Be at 2.497", "bader_charge_e": -1.5}, {"element": "Be", "height_ang": 1.67, "neighbours_ang": "1 Te at 2.307, 2 Te at 2.472", "bader_charge_e": 1.56}, {"element": "Be", "height_ang": 3.4, "neighbours_ang": "2 Te at 2.452, 1 Te at 2.489, 1 Te at 2.497", "bader_charge_e": 1.55}, {"element": "Te", "height_ang": 3.5, "neighbours_ang": "1 Be at 2.307, 3 Be at 2.451", "bader_charge_e": -1.62}], "cell_ang": [[4.001, 0.0, 0.0], [0.0, 5.658, 0.0], [0.0, -2.829, 23.261]], "atoms_ang": ["Be 2.000 2.829 0.312", "Te 0.000 4.244 0.317", "Be 0.000 0.000 2.326", "Te 2.000 1.415 2.310", "Be 2.000 2.829 4.288", "Te 0.000 4.244 4.330", "Be 0.000 0.000 6.378", "Te 2.000 1.415 6.286", "Be 2.000 2.829 8.108", "Te 0.000 4.244 8.437", "Be 2.000 0.000 11.783", "Te 0.000 1.415 11.454", "Be 0.000 2.829 13.512", "Te 2.000 -1.415 13.605", "Be 2.000 0.000 15.603", "Te 0.000 1.415 15.560", "Be 0.000 2.829 17.565", "Te 2.000 -1.415 17.580", "Be 2.000 0.000 19.579", "Te 0.000 1.415 19.573", "Be 0.000 2.829 21.576", "Te 2.000 -1.415 21.576"]}}, "free_path": {"highest_energy_mJ_per_m2": {"r2SCAN": 854, "HSE06": 876, "PBEsol": 1017, "LDA": 1139}, "agreement": "The methods agree on the sign. They span 285, or 29% of their mean size.", "its_share_of_the_vector": 0.5, "curve_r2SCAN": {"share_of_the_vector": [0.071, 0.143, 0.214, 0.286, 0.357, 0.429, 0.5, 0.571, 0.643, 0.714, 0.786, 0.857, 0.929], "energy_mJ_per_m2": [49.6, 202, 449, 772, 845, 851, 854, 851, 845, 772, 449, 202, 49.6], "restoring_stress_GPa": [3.56, 7.05, 10.2, 11.92, 0.35, 0.15, 0.0, -0.15, -0.35, -11.92, -10.2, -7.05, -3.56], "expansion_along_the_normal_ang": [-0.01, -0.02, -0.03, -0.02, 1.56, 1.7, 1.76, 1.7, 1.56, -0.02, -0.03, -0.02, -0.01], "move_to_the_side_ang": [0.0, 0.0, 0.0, 0.0, 0.01, 0.03, 0.0, 0.03, 0.01, 0.0, 0.0, 0.0, 0.0], "gap_on_the_mesh_eV": [2.41, 2.33, 2.18, 1.97, 1.92, 1.92, 1.92, 1.92, 1.92, 1.97, 2.18, 2.33, 2.41], "shortest_distance_across_the_plane_ang": ["Te–Be 2.46", "Te–Be 2.49", "Te–Be 2.55", "Te–Be 2.69", "Te–Te 4.37", "Te–Te 4.43", "Te–Te 4.48", "Te–Te 4.43", "Te–Te 4.37", "Te–Be 2.69", "Te–Be 2.55", "Te–Be 2.49", "Te–Be 2.46"]}, "at_the_highest_point_r2SCAN": {"on_the_coarser_mesh_mJ_per_m2": 853, "nearest_inequivalent_atoms": [{"element": "Be", "height_ang": -2.64, "neighbours_ang": "3 Te at 2.375", "bader_charge_e": 1.57}, {"element": "Te", "height_ang": -2.04, "neighbours_ang": "2 Be at 2.375, 1 Be at 2.458", "bader_charge_e": -1.53}, {"element": "Te", "height_ang": 1.43, "neighbours_ang": "2 Be at 2.375, 1 Be at 2.457", "bader_charge_e": -1.53}, {"element": "Be", "height_ang": 2.04, "neighbours_ang": "3 Te at 2.375", "bader_charge_e": 1.57}, {"element": "Be", "height_ang": 3.51, "neighbours_ang": "3 Te at 2.454, 1 Te at 2.476", "bader_charge_e": 1.56}, {"element": "Te", "height_ang": 3.58, "neighbours_ang": "1 Be at 2.375, 2 Be at 2.453, 1 Be at 2.465", "bader_charge_e": -1.59}], "cell_ang": [[4.001, 0.0, 0.0], [0.0, 5.658, 0.0], [0.0, -2.829, 23.761]], "atoms_ang": ["Be 2.000 2.789 0.041", "Te 0.000 4.203 0.046", "Be 0.000 -0.042 2.050", "Te 2.000 1.374 2.040", "Be 2.000 2.790 4.029", "Te 0.000 4.210 4.059", "Be 0.000 -0.056 6.107", "Te 2.000 1.361 6.037", "Be 2.000 3.164 7.582", "Te 0.000 4.293 8.188", "Be 2.000 0.330 12.264", "Te 0.000 1.459 11.661", "Be 0.000 2.768 13.741", "Te 2.000 -1.472 13.811", "Be 2.000 -0.041 15.818", "Te 0.000 1.379 15.790", "Be 0.000 2.787 17.797", "Te 2.000 -1.455 17.809", "Be 2.000 -0.038 19.806", "Te 0.000 1.376 19.802", "Be 0.000 2.789 21.805", "Te 2.000 -1.455 21.803"]}}, "perfect_crystal_r2SCAN": {"space_group": "F-43m (216)", "unstrained_cell_to_which_the_indices_refer": {"a_ang": 5.658, "b_ang": 5.658, "c_ang": 5.658, "alpha": 90.0, "beta": 90.0, "gamma": 90.0}, "bulk_modulus_at_fixed_shape_and_sites_GPa": 59, "unstrained_gap_eV": 2.38, "atoms": [{"element": "Be", "neighbours_ang": "4 Te at 2.450", "bader_charge_e": 1.56}, {"element": "Te", "neighbours_ang": "4 Be at 2.450", "bader_charge_e": -1.56}]}, "notes_on_the_results": {"doubts": ["The free path has a cusp or a jump between two of its points, so its true top may lie between them.", "On the free path the crystal came apart at 0.36, 0.43, 0.50, 0.57 and 0.64 of the vector, so the energy there is that of two constrained faces, and no barrier to slip."]}, "run_times": ["r²SCAN relaxation of the perfect crystal, in the DFT code (2 atoms): 7 s on 8 vCPUs (AMD EPYC).", "a search of paths of slip on the learned potential PET-MAD (12 atoms): 50 s on 16 vCPUs (AMD EPYC).", "r²SCAN single points of the perfect crystal, in the DFT code (22 atoms): 183 s on 8 vCPUs (Intel Xeon).", "r²SCAN relaxations and single points along a slip, in the DFT code, 3 runs (22 atoms): 92 to 1,180 s each on 16 vCPUs (AMD EPYC, Intel Xeon 6975P-C).", "HSE06 single points on r²SCAN's structures, in the DFT code (22 atoms): 302 s on 16 vCPUs (AMD EPYC).", "PBEsol search for the perfect crystal's volume, in the DFT code (2 atoms): 5 s on 8 vCPUs (AMD EPYC).", "PBEsol single points on r²SCAN's structures, in the DFT code (22 atoms): 199 s on 16 vCPUs (Intel Xeon).", "LDA search for the perfect crystal's volume, in the DFT code (2 atoms): 4 s on 8 vCPUs (AMD EPYC).", "LDA single points on r²SCAN's structures, in the DFT code (22 atoms): 89 s on 16 vCPUs (Intel Xeon 6975P-C)."]}